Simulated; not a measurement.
{"formula": "Hf4NiPt3", "space_group": "Pm", "property": "plasma frequency and Fermi velocity", "method": {"name": "r²SCAN", "program": "The DFT code and BoltzTraP2 26.3.1", "known_error": "In our tests on 28 metals, its plasma frequencies missed the measured ones by 13% in the median and were mostly too high, most of all in the magnets Fe and FeSn, at 1.7 and 2.6 times the measured."}, "notes": ["BoltzTraP2 interpolated the bands from 2816 irreducible k-points. The sums over the Fermi surface are at 300 K, without spin–orbit coupling. The plasma frequency is Drude's, unscreened. All electrons are taken to have one mean free path λ, which isn't calculated. Correlations that make electrons heavier are left out."], "structure": {"cell": {"a": 5.378, "b": 4.294, "c": 6.258, "beta": 90.55}, "sites": [["Hf", "1a", 0, 0, 0], ["Hf", "1a", 0.2245, 0, 0.5085], ["Hf", "1b", 0.5067, 0.5, 0.8508], ["Hf", "1b", 0.7126, 0.5, 0.3629], ["Ni", "1a", 0.699, 0, 0.637], ["Pt", "1a", 0.5241, 0, 0.1317], ["Pt", "1b", 0.0075, 0.5, 0.7205], ["Pt", "1b", 0.1966, 0.5, 0.2269]], "relaxed_in": "r²SCAN", "starting_structure": "a guess, made by putting other elements into another crystal's structure, and relaxing or resizing it with learned potentials"}, "values": {"plasma_frequency_eV": 3.1, "rms_fermi_velocity_1e5_m_per_s": 3.23, "resistivity_times_mean_free_path_1e-16_ohm_m2": 17.8, "lowest_plasma_frequency_eV": 2.83, "highest_plasma_frequency_eV": 3.37, "resistivity_times_mean_free_path_along_best_axis_1e-16_ohm_m2": 15.6, "resistivity_times_mean_free_path_along_worst_axis_1e-16_ohm_m2": 20.5}, "ground_state": {"method": "r²SCAN", "program": "dft", "energy_above_hull_meV_per_atom": 29, "magnetic_order": "none"}, "notes_on_the_results": {"notes": ["The plasma frequency is 3.37 eV at 12° from c, 3.08 at 12° from the normal to the bc plane and 2.83 along b, with a root mean square of 3.10. On their own k-mesh, these sums have 0.64 states per eV and atom at the Fermi level.", "The resistivity times λ is 15.6 × 10⁻¹⁶ Ω m² at 20° from [10−1], 18.0 at 21° from the normal to the bc plane and 20.5 along b, with a harmonic mean of 17.8."]}, "run_times": {"this_property": ["r²SCAN single point with band energies, 8 runs (8 atoms, 300 k-points): from 18 s (bands at 145 k-points) to 61 s (bands at 1,408 k-points) on 16 vCPUs (AMD EPYC), summing to 4.8 min.", "BoltzTraP2, band interpolation and Boltzmann transport, 4 runs (8 atoms, 5 bands): from 4 s (145 irreducible k-points) to 52 s (2,816 irreducible k-points) on 4 vCPUs (AMD EPYC), summing to 67 s.", "Together these used 82 vCPU-minutes."]}}